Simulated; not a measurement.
{"formula": "Sc2GaSi", "space_group": "Amm2", "property": "plasma frequency and Fermi velocity", "method": {"name": "r²SCAN", "program": "The DFT code and BoltzTraP2 26.3.1", "known_error": "In our tests on 28 metals, its plasma frequencies missed the measured ones by 13% in the median and were mostly too high, most of all in the magnets Fe and FeSn, at 1.7 and 2.6 times the measured."}, "notes": ["BoltzTraP2 interpolated the bands from 440 irreducible k-points. The sums over the Fermi surface are at 300 K, without spin–orbit coupling. The plasma frequency is Drude's, unscreened. All electrons are taken to have one mean free path λ, which isn't calculated. Correlations that make electrons heavier are left out."], "structure": {"cell": {"a": 3.765, "b": 4.029, "c": 10.028}, "sites": [["Sc", "2a", 0, 0, 0], ["Sc", "2b", 0.5, 0, 0.2772], ["Ga", "2a", 0, 0, 0.7191], ["Si", "2b", 0.5, 0, 0.5579]], "relaxed_in": "r²SCAN", "starting_structure": "a guess, made by putting other elements into a known structure and scaling its cell"}, "values": {"plasma_frequency_eV": 3.61, "rms_fermi_velocity_1e5_m_per_s": 3.88, "resistivity_times_mean_free_path_1e-16_ohm_m2": 15.4, "lowest_plasma_frequency_eV": 2.09, "highest_plasma_frequency_eV": 5.0, "resistivity_times_mean_free_path_along_best_axis_1e-16_ohm_m2": 8.07, "resistivity_times_mean_free_path_along_worst_axis_1e-16_ohm_m2": 41.4}, "ground_state": {"method": "r²SCAN", "program": "dft", "energy_above_hull_meV_per_atom": 0, "magnetic_order": "none"}, "notes_on_the_results": {"notes": ["The plasma frequency is 5.00 eV along a, 3.10 along c and 2.09 along b, with a root mean square of 3.61. On their own k-mesh, these sums have 0.63 states per eV and atom at the Fermi level.", "The resistivity times λ is 8.07 × 10⁻¹⁶ Ω m² along a, 21.5 along c and 41.4 along b, with a harmonic mean of 15.4."]}, "run_times": {"this_property": ["r²SCAN single point with band energies, 3 runs (4 atoms, 576 k-points): from 23 s (bands at 168 k-points) to 29 s (bands at 440 k-points) on 4 vCPUs (Intel Xeon), summing to 75 s.", "BoltzTraP2, band interpolation and Boltzmann transport, 2 runs (4 atoms, 3 bands): 4 s (168 irreducible k-points) and 5 s (440 irreducible k-points) on 4 vCPUs (AMD EPYC).", "Together these used 5.6 vCPU-minutes."]}}